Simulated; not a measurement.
{"formula": "Cs2Pd3ThS6", "space_group": "Fmmm", "property": "orbital make-up of the electronic states", "method": {"name": "r²SCAN+rVV10, with Löwdin's projections of the states", "program": "our DFT code", "known_error": "In our tests on 61 crystals, our DFT code and VASP agreed within 0.05 eV on a centre and 1 point on a share nine times in ten, but another choice of orbitals often changes a share by 10 to 60% of itself, and typically moves a centre by 0.1 eV, or by 0.3 for an early metal's d and 0.7 for a metal's p."}, "notes": ["Our DFT code projects the states on free atoms' orbitals, made orthogonal by Löwdin's method, and our own script averages over energy, so counts and shares are approximate.", "A shell's centre is the mean energy of the middle 80% of its filled states, over all its element's atoms, and its marks are the means around their 10% and 90% points. Its count includes its share of the bonds, so a formally empty shell has one too.", "Energies are from the valence-band top, and states are counted down to −12 eV, or −17 for Cs 5p, Th 6d and S 3p. A shell may have gaps between its marks, so its centre is a mean and needn't be a level. Weight in a distant band can pull a mark far out, and the centre too.", "The shares of the highest filled and the lowest empty state are means over any states that are degenerate with them. Those within 0.3 eV can differ, since a flatter band nearby can outweigh that state.", "In reality the 5f states of Th are much changed by spin–orbit coupling and by correlation, which are left out, so their figures are only a rough guide.", "The rest of the states lies in shells that aren't named, such as most elements' outer s, or in no orbital, as between the atoms. Most metals' empty p shells aren't projected on, so their neighbours' counts and shares take in part of that weight.", "The empty d shell of Cs isn't projected on, so the other atoms' shares take in part of that weight.", "The d shell of Th is wide enough to take in part of the neighbours' states, so its weight in the filled states can be too high.", "The f shell of Th is empty in the free atom, so its count is mixed in from other states, and its weight in the filled states depends much on the projection.", "r²SCAN puts the empty f levels of Th too low, so their share of the lowest empty states can be too high.", "These states are calculated without spin–orbit coupling, which would split Cs 5p, Th 5f and Th 6d.", "The remaining notes are on the crystal's structure and ground state.", "The gap in r²SCAN+rVV10 is typically 20 to 30% too narrow, by our tests."], "structure": {"cell": {"a": 9.92, "b": 14.973, "c": 17.247}, "sites": [["Cs", "8f", 0.25, 0.25, 0.25], ["Cs", "8h", 0, 0.2052, 0], ["Pd", "8g", 0.3193, 0, 0], ["Pd", "16n", 0.159, 0, 0.1553], ["Th", "8i", 0, 0, 0.3327], ["S", "16m", 0, 0.1064, 0.1969], ["S", "32p", 0.1974, 0.1079, 0.4016]], "relaxed_in": "r²SCAN+rVV10", "starting_structure": "a guess, made by putting other elements into another crystal's structure, and relaxing or resizing it with learned potentials"}, "values": {"filled_shells": {"Cs 5p": {"electrons_per_atom": 6.0, "centre_eV": -7.75, "lower_mark_eV": -7.8, "upper_mark_eV": -7.2}, "Pd 4d": {"electrons_per_atom": 8.9, "centre_eV": -2.46, "lower_mark_eV": -4.5, "upper_mark_eV": -0.6}, "Th 6d": {"electrons_per_atom": 2.4, "centre_eV": null, "lower_mark_eV": null, "upper_mark_eV": -0.9}, "Th 5f": {"electrons_per_atom": 0.6, "centre_eV": -1.48, "lower_mark_eV": -3.9, "upper_mark_eV": -0.2}, "S 3p": {"electrons_per_atom": 4.6, "centre_eV": -2.41, "lower_mark_eV": -4.6, "upper_mark_eV": -0.5}}, "shares_within_0.3_eV_of_the_valence_band_top_percent": {"S 3p": 54, "Pd 4d": 37, "Th 5f": 4, "Th 6d": 2, "the rest": 3}, "shares_within_0.3_eV_of_the_conduction_band_bottom_percent": {"S 3p": 49, "Pd 4d": 30, "Th 5f": 9, "Th 6d": 3, "the rest": 9}, "shares_of_the_highest_filled_state_percent": {"S 3p": 64, "Pd 4d": 26, "Th 5f": 6, "Th 6d": 3, "the rest": 2}, "shares_of_the_lowest_empty_state_percent": {"S 3p": 43, "Pd 4d": 32, "Th 5f": 7, "Th 6d": 3, "the rest": 14}}, "ground_state": {"method": "r²SCAN+rVV10", "program": "our DFT code", "energy_above_hull_meV_per_atom": 0, "magnetic_order": "none"}, "notes_on_the_results": {"notes": ["Part of Th 6d lies far down, among the s bands, which pull its lower mark down to −12.1 eV, and can pull its centre too, which comes out at −3.59 eV, so neither is given as a value.", "The highest energy at which Cs 5p holds most of the states is −7.57 eV, and the next band begins 2.20 eV above that."]}, "run_times": {"this_property": ["Our DFT code, r²SCAN+rVV10 single point with density of states (24 atoms, 4×4×4 k-mesh, 8×8×8 k-mesh for the density of states): 89 s on 16 vCPUs (Intel Xeon)."]}}